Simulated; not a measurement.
{"material": "Fm-3m CeO₂(111) on C2/m Gd₃BiO₃(20-1)", "family": "junctions of semiconductors and insulators", "design": {"substrate": "Gd3BiO3", "film": "CeO2", "fit": 1}, "method": "One abrupt interface between two stoichiometric slabs in vacuum, at 0 K, with the film strained to the substrate. Indices are on the axes of each space group's standard setting. Each crystal was relaxed beforehand in r²SCAN+rVV10 in VASP. The learned potential PET-MAD ranked its faces and endings, and with D3 chose the arrangement, and but for magnetic metals and some other magnets set the film's thinning and inner displacements and each slab's far face, which DFT holds as they are. r²SCAN+rVV10 in our DFT code (PAW, 480 eV, dipole correction) relaxed up to 6 Å on each side of the interface, and the same atoms of each slab alone, for up to three pairs of endings. The values are those of the pair with the highest work of separation less the cost of its two cuts, which is the potential's less what the bare slabs gain in DFT. Band edges are those of the unstrained bulk crystals in HSE06, plus any spin–orbit shift from r²SCAN in VASP, lined up by the atoms' potentials in each slab's middle, and followed to the interface along any field there.", "check_against_measurements": {"summary": "The valence offsets were compared with published measurements on 103 pairs, whatever face was measured, and the conduction offsets on 40, many of them derived from measured gaps. They were 0.91 and 0.93 eV off (root mean square). Half of the valence offsets were within 0.38 eV, but 19 missed by over 1 eV, and the worst by 3.9 eV. Sorted afterwards, those with a face that is said to be made neutral by a partly filled plane, or with a warning of a field, did no better than predicting no change, and those with a gap of over 6 eV were about 1.2 eV off. The work and the dipole are unchecked. About a fifth of the library was added after this comparison: most of its magnets, ordered alloys and semimetals, every crystal of over 24 atoms, and those with Pr, Nd or a noble gas.", "properties": {"valence offset": {"bar": "missed, with a mean error in a change of 0.92 eV, against a bar of 0.35 and 1.76 for predicting no change", "least_change_taken_as_resolved": "0.95 eV"}, "conduction offset": {"bar": "missed, with a mean error in a change of 0.70 eV, against a bar of 0.35 and 1.42 for predicting no change", "least_change_taken_as_resolved": "0.95 eV"}}}, "known_limit": "Where our DFT code holds a lanthanide's 4f shell in the core, it uses pslibrary's PAW files with an added f projector. That projector was set by agreement with VASP, so a repeat in VASP isn't wholly independent.", "warnings": ["Spin–orbit coupling may close or invert Gd₃BiO₃'s gap, which these edges don't allow for, so they may be out by a few tenths of an eV.", "The 4f electrons of Gd are held in the core, as for a trivalent atom, by pslibrary's PAW files with an added f projector that was set by agreement with VASP.", "Nothing tests how far the two crystals would react in time, or whether this interface could be grown. Other faces, endings or oxygen contents can give very different values."], "caution": "Some of these results are doubtful; see the notes after them.", "substrate": {"formula": "Gd3BiO3", "space_group": "C2/m", "lattice_lengths_A": [13.196, 3.935, 11.794], "face": "(20-1)", "cells_in_the_ending": 1, "outer_planes_before_relaxing": "Bi, Gd at 0.6 Å, O at 0.9 Å, Gd at 1.6 Å", "on_the_relaxed_bare_face": "each element's outermost atom lies at a depth of 0.0 Å for Bi, 1.0 Å for Gd and 2.0 Å for O", "hse06_gap_eV": 0.62, "r2scan_rvv10_gap_without_spin_orbit_coupling_eV": 0.48, "spin_orbit_coupling_included": true, "bare_ionisation_energy_eV": 3.93, "bare_electron_affinity_eV": 3.31}, "film": {"formula": "CeO2", "space_group": "Fm-3m", "lattice_lengths_A": [5.422, 5.422, 5.422], "face": "(111)", "cells_in_the_ending": 1, "outer_planes_before_relaxing": "O, Ce at 0.8 Å, O at 1.6 Å", "on_the_relaxed_bare_face": "each element's outermost atom lies at a depth of 0.0 Å for O and 0.7 Å for Ce", "note": "The lattice lengths are the unstrained crystal's, and the bare levels the strained film's.", "hse06_gap_eV": 3.48, "r2scan_rvv10_gap_without_spin_orbit_coupling_eV": 2.23, "spin_orbit_coupling_included": true, "bare_ionisation_energy_eV": 6.96, "bare_electron_affinity_eV": 3.48}, "fit": "3 cells of CeO₂(111) on 1 of Gd₃BiO₃(20-1), with [10-1] along [010], in 40.9 Å² and 110 atoms; the film is strained by +4.4% and +2.6% in the plane and −3.5% along its normal", "values": {"valence_offset_eV": -3.3, "conduction_offset_eV": -0.44, "work_of_separation_J_per_m2": 1.77, "shortest_distance_across_A": 2.19, "interface_dipole_eV": -0.27, "alignment": "staggered (type II), with the lower conduction edge in CeO₂ and the higher valence edge in Gd₃BiO₃"}, "standard_errors": {"valence_offset_eV": 0.2, "conduction_offset_eV": 0.2, "interface_dipole_eV": 0.2}, "definitions": {"valence_offset_eV": "The film's valence edge less the substrate's.", "conduction_offset_eV": "The film's conduction edge less the substrate's.", "work_of_separation_J_per_m2": "The energy to part the interface into two relaxed slabs, with the film still strained.", "shortest_distance_across_A": "The shortest distance between an atom of the substrate and one of the film.", "interface_dipole_eV": "How far joining raises the film's levels against the substrate's, from where a common vacuum level puts them.", "standard_errors": "Rough allowances for tied endings, a field in a slab, charge in r²SCAN's bands or a semimetal's gap on the k-mesh. They aren't statistical, and leave out the method's own error."}, "search": ["the learned potential PET-MAD, with D3's dispersion, relaxed 32 placings, and has a work of separation of 2.19 J/m² for this one", "Gd₃BiO₃ ends, before relaxing and in one cell of its face, in Bi, Gd at 0.6 Å, O at 0.9 Å, Gd at 1.6 Å", "CeO₂ ends, before relaxing and in one cell of its face, in O, Ce at 0.8 Å, O at 1.6 Å", "the potential has no spin, and was given Y in place of Gd"], "other_endings": [], "bonding": "shortest distance across 2.19 Å (O–Bi, the film's atom first); contacts within 1.17 times their covalent radii and 0.7 Å of both atoms' shortest: O–Bi 2.4 per nm² at 2.19 Å, O–Gd 7.3 per nm² at 2.24–2.31 Å", "structure": {"cell_A": [[3.935, 0.0, 0.0], [-1.967, 10.399, 0.0], [0.0, 0.0, 57.6]], "symbols": "Bi Gd O Gd Gd O O O O Gd Gd O Gd Bi Bi Gd O Gd Gd O O O O Gd Gd O Gd Bi Bi Gd O Gd Gd O O O O Gd Gd O Gd Bi Bi Gd O Gd Gd O O O O Gd Gd O Gd Bi O Ce O O Ce O O Ce O O Ce O O Ce O O Ce O O Ce O O Ce O O Ce O O Ce O O Ce O O Ce O O Ce O O Ce O O Ce O O Ce O O Ce O O Ce O", "substrate_atoms": 56, "positions_from_the_learned_potential_A": [[-0.01, 5.58, 6.9], [0.0, 8.94, 7.98], [1.97, 8.7, 8.92], [1.97, 2.78, 8.75], [1.97, 6.37, 9.44], [1.97, 0.37, 9.2], [0.0, 2.41, 9.67], [1.97, 4.32, 10.24], [0.0, 6.46, 10.58], [0.0, 0.25, 10.38], [0.0, 4.11, 11.31], [1.97, 8.94, 12.01], [0.0, 7.79, 12.29], [1.97, 1.78, 12.85], [1.97, 5.6, 13.63], [1.97, 9.99, 14.19], [0.0, 8.88, 14.49], [0.0, 3.25, 15.22], [0.0, 7.0, 15.86], [-0.0, 0.78, 16.07], [1.97, 3.02, 16.32], [-0.0, 4.96, 16.72], [1.97, 7.2, 16.98], [1.97, 0.98, 17.19], [1.97, 4.73, 17.82], [-0.0, 9.5, 18.55], [1.97, 8.39, 18.86], [0.0, 2.38, 19.42], [-0.0, 6.2, 20.2], [1.97, 0.19, 20.76], [1.97, 9.48, 21.06], [1.97, 3.85, 21.79], [1.97, 7.61, 22.43], [1.97, 1.38, 22.64], [0.0, 3.63, 22.89], [1.97, 5.56, 23.29], [0.0, 7.81, 23.55], [0.0, 1.58, 23.76], [-0.0, 5.34, 24.39], [1.97, 10.11, 25.12], [0.0, 9.0, 25.43], [1.97, 2.99, 25.99], [1.97, 6.81, 26.77], [-0.0, 0.79, 27.23], [-0.0, 10.1, 27.57], [0.03, 4.48, 28.52], [-0.05, 8.37, 29.13], [0.02, 1.99, 29.08], [2.01, 4.17, 29.53], [-0.02, 6.22, 29.98], [1.92, 8.25, 30.08], [1.97, 1.97, 30.13], [1.95, 6.11, 31.02], [-0.07, 10.2, 30.87], [1.86, 9.56, 31.89], [0.17, 3.45, 32.23], [2.99, 4.16, 50.7], [1.02, 3.08, 50.04], [2.99, 1.89, 49.27], [1.02, 3.07, 47.81], [2.99, 1.92, 47.06], [2.99, 4.23, 46.32], [2.99, 1.93, 44.79], [2.99, 4.24, 44.05], [1.02, 3.09, 43.3], [2.99, 4.24, 41.77], [1.02, 3.09, 41.03], [2.99, 1.93, 40.28], [1.01, 3.07, 38.67], [2.98, 1.92, 38.06], [2.96, 4.29, 37.16], [2.97, 1.93, 35.69], [2.9, 4.14, 35.06], [1.0, 3.04, 34.24], [1.02, 0.7, 50.7], [1.02, 10.02, 50.04], [-0.94, 8.82, 49.27], [1.02, 10.0, 47.81], [-0.94, 8.85, 47.06], [1.02, 0.76, 46.32], [-0.95, 8.87, 44.79], [1.02, 0.78, 44.05], [1.02, 10.02, 43.3], [1.02, 0.78, 41.77], [1.02, 10.02, 41.03], [-0.95, 8.87, 40.28], [1.02, 10.05, 38.71], [-0.94, 8.87, 38.04], [1.02, 0.71, 37.14], [-0.9, 8.78, 35.5], [1.05, 0.81, 35.0], [1.12, 10.1, 33.91], [1.02, 7.63, 50.7], [-0.94, 6.55, 50.04], [1.02, 5.36, 49.27], [-0.95, 6.53, 47.81], [1.02, 5.38, 47.06], [1.02, 7.7, 46.32], [1.02, 5.4, 44.79], [1.02, 7.71, 44.05], [-0.95, 6.55, 43.3], [1.02, 7.71, 41.77], [-0.95, 6.55, 41.03], [1.02, 5.4, 40.28], [-0.94, 6.57, 38.68], [1.01, 5.47, 38.03], [1.06, 7.76, 37.18], [0.96, 5.58, 35.41], [1.08, 7.84, 34.93], [1.9, 7.52, 32.76]], "relaxed_positions_A": [[-0.01, 5.58, 6.9], [0.0, 8.94, 7.98], [1.97, 8.7, 8.92], [1.97, 2.78, 8.75], [1.97, 6.37, 9.44], [1.97, 0.37, 9.2], [0.0, 2.41, 9.67], [1.97, 4.32, 10.24], [0.0, 6.46, 10.58], [0.0, 0.25, 10.38], [0.0, 4.11, 11.31], [1.97, 8.94, 12.01], [0.0, 7.79, 12.29], [1.97, 1.78, 12.85], [1.97, 5.6, 13.63], [1.97, 9.99, 14.19], [0.0, 8.88, 14.49], [0.0, 3.25, 15.22], [0.0, 7.0, 15.86], [0.0, 0.78, 16.07], [1.97, 3.02, 16.32], [0.0, 4.96, 16.72], [1.97, 7.2, 16.98], [1.97, 0.98, 17.19], [1.97, 4.73, 17.82], [0.0, 9.5, 18.55], [1.97, 8.39, 18.86], [0.0, 2.38, 19.42], [0.0, 6.2, 20.2], [1.97, 0.19, 20.76], [1.97, 9.48, 21.06], [1.97, 3.85, 21.79], [1.97, 7.61, 22.43], [1.97, 1.38, 22.64], [0.0, 3.63, 22.89], [1.97, 5.56, 23.29], [0.0, 7.81, 23.55], [0.0, 1.58, 23.76], [0.0, 5.34, 24.39], [1.97, 10.11, 25.12], [0.0, 9.0, 25.43], [1.97, 2.99, 25.99], [1.97, 6.81, 26.77], [0.0, 0.81, 27.22], [0.0, 10.15, 27.64], [0.04, 4.48, 28.45], [-0.03, 8.34, 29.1], [0.03, 2.03, 29.09], [2.03, 4.15, 29.58], [0.01, 6.18, 29.99], [1.94, 8.2, 30.14], [1.98, 1.92, 30.09], [1.96, 6.08, 31.04], [-0.05, 10.15, 30.92], [1.88, 9.54, 31.94], [0.19, 3.4, 32.27], [2.93, 4.14, 50.76], [0.97, 3.06, 50.11], [2.93, 1.87, 49.34], [0.96, 3.05, 47.88], [2.93, 1.9, 47.12], [2.93, 4.21, 46.39], [2.93, 1.91, 44.86], [2.93, 4.22, 44.11], [0.96, 3.07, 43.37], [2.93, 4.22, 41.84], [0.96, 3.07, 41.09], [2.93, 1.91, 40.35], [0.96, 3.07, 38.76], [2.93, 1.9, 38.12], [2.91, 4.28, 37.23], [2.91, 1.91, 35.77], [2.87, 4.11, 35.13], [0.93, 2.99, 34.28], [0.96, 0.68, 50.76], [0.97, 10.0, 50.11], [-1.0, 8.8, 49.34], [0.96, 9.98, 47.88], [-1.0, 8.83, 47.12], [0.96, 0.75, 46.39], [-1.0, 8.85, 44.86], [0.96, 0.76, 44.11], [0.96, 10.0, 43.37], [0.96, 0.76, 41.84], [0.96, 10.0, 41.09], [-1.0, 8.85, 40.35], [0.97, 10.02, 38.8], [-0.99, 8.84, 38.09], [0.96, 0.7, 37.25], [-0.97, 8.78, 35.59], [0.99, 0.78, 35.09], [1.02, 10.07, 33.99], [0.96, 7.61, 50.76], [-1.0, 6.53, 50.11], [0.97, 5.34, 49.34], [-1.0, 6.52, 47.88], [0.97, 5.36, 47.12], [0.96, 7.68, 46.39], [0.96, 5.38, 44.86], [0.96, 7.69, 44.11], [-1.0, 6.54, 43.37], [0.96, 7.69, 41.84], [-1.0, 6.54, 41.09], [0.96, 5.38, 40.35], [-1.0, 6.55, 38.77], [0.95, 5.45, 38.07], [0.99, 7.74, 37.26], [0.93, 5.54, 35.48], [1.02, 7.83, 34.99], [1.89, 7.49, 32.86]], "largest_force_eV_per_A": 0.059}, "notes_on_the_results": {"warnings": ["Alone, the slab of Gd₃BiO₃ has states deep in its gap, as a face that isn't fully reconstructed does. Its bare levels, the dipole and the work may therefore be far from a real surface's, and so may the line-up where the crystals hardly bond.", "The slab of CeO₂ carries a field, by which its levels are put 0.20 eV lower at the interface than in its middle. The values are less sure for that.", "In r²SCAN's narrower gaps the two crystals' bands overlap, so charge that passes between them may make the offsets too small.", "The joined cell has rearranged, moving an atom of O in CeO₂ by 2.0 Å, and another search could end elsewhere.", "The crystals have begun to react or mix, and the values include that. These atoms have lost at least half of their shortest bonds to their own crystal, and are bonded to the other: 1 O of CeO₂ (from Ce to Gd)."]}, "run_times": ["structure search with the learned potential PET-MAD and D3 (110 atoms): 274 s on 16 vCPUs (AMD EPYC).", "r²SCAN+rVV10 potentials and edges of a bulk crystal in our DFT code, 2 runs (3 to 14 atoms): 13 to 14 s each on 16 vCPUs (AMD EPYC, Intel Xeon).", "HSE06 band edges of a bulk crystal in our DFT code, 2 runs (3 to 14 atoms): 74 to 165 s each on 16 vCPUs (AMD EPYC, Intel Xeon).", "r²SCAN+rVV10 relaxation of a slab in our DFT code, 5 runs (54 to 110 atoms): 402 to 5,075 s each on 16 vCPUs (AMD EPYC).", "r²SCAN+rVV10 single point of a slab in our DFT code, 3 runs (54 to 110 atoms): 82 to 1,412 s each on 16 vCPUs (AMD EPYC, Intel Xeon)."]}